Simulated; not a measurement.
{"formula": "Ca4Rh7P6", "space_group": "Im-3m", "property": "Bader charges", "method": {"name": "r²SCAN, with Bader's analysis of the density", "program": "our DFT code", "known_error": "In our tests on over 100 crystals, our DFT code's and VASP's mean charges of an element differed by 0.01 e in the median, and by about 0.3 e at most, in perchlorates, where our DFT code's match a calculation with all the electrons."}, "notes": ["Sites are numbered by element in the order of the structure's list, and are given only where an element's atoms differ by 0.05 e or more.", "A Bader charge is not an oxidation state: in a salt it's usually smaller, and in an alloy it also counts how the atoms share the space.", "Our own script averages the atoms' charges, and gives any maximum of the density on a bond between two like atoms of a non-metal or metalloid to those atoms.", "Electrons between the atoms, as in an electride, count as an atom's unless the density has a maximum there."], "values": {"mean_charges_e": {"Ca": 1.37, "Rh": -0.32, "P": -0.54}, "charges_of_unlike_sites_e": {"Rh1": -0.05, "Rh2": -0.36}, "mean_basin_volumes_Å3": {"Ca": 11.3, "Rh": 17.0, "P": 17.5}}, "structure": {"cell": {"a": 8.137}, "sites": [["Ca", "8c", 0.25, 0.25, 0.25], ["Rh", "2a", 0, 0, 0], ["Rh", "12d", 0.25, 0, 0.5], ["P", "12e", 0.3304, 0, 0]], "relaxed_in": "r²SCAN", "starting_structure": "a guess, made by putting other elements into another crystal's structure, and relaxing or resizing it with learned potentials"}, "ground_state": {"method": "r²SCAN", "program": "our DFT code", "energy_above_hull_meV_per_atom": 104, "magnetic_order": "none"}, "run_times": {"this_property": ["Our DFT code, r²SCAN single point with Bader charges (17 atoms, 7×7×7 k-mesh): 40 s on 4 vCPUs (Intel Xeon)."]}}